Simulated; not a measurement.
{"reaction": "Ir(EtCp)(CO) + NH3 → IrH(EtCp)(NH2)(CO)", "what": "Oxidative addition in the gas: the metal inserts into the N–H bond of NH3.", "abbreviations": {"EtCp": "ethylcyclopentadienyl, C7H9"}, "about": "One reaction of two uncharged molecules in the gas. The first is a precursor for atomic layer or chemical vapour deposition, a fragment of one or the product of its earlier exchanges, and the other a co-reactant, etchant, by-product or radical that it may meet. Such reactions run where doses overlap, and are only analogues of those on a surface. The reaction was listed by rule, so the same pair may react faster in another way, and its molecules may never have been made. Each is taken as a monomer, though some, such as BH3 and many of Al's, dimerise. Formulas show which atoms are joined, and no multiple bonds.", "method": {"program": "PySCF 2.15.1, in Gaussian basis sets with density fitting. Elements beyond Kr have scalar-relativistic core potentials, and lighter ones no relativity.", "search": "The learned potential OrbMol-v2 searched each molecule's shapes, conformers and spins. It sought the path from random guesses with the bonds half made, and by drawing the free molecules together, and followed each saddle down on both sides. Isomers of one complex are taken to interconvert freely.", "structures": "The lowest few forms of each molecule and the lowest path's saddles were relaxed in ωB97X-D3(BJ), in def2-TZVP with def2-SVP on C and H. So were that path's intermediates, and the reactants' complex and the deepest one where the potential binds them by over 34 kJ/mol, in one whole spin. That functional also gave the harmonic vibrations (by finite differences), the dipoles, the Mayer bond orders and the Hirshfeld charges, whose free atoms are spherical, spin-restricted Hartree–Fock ones.", "energies": "Single points on those structures in def2-TZVPD, with no counterpoise correction. ωB97M-V is the main method, and each molecule has the spin that is lowest in it. Open shells are unrestricted, and so is a singlet saddle, pair's complex or molecule with a partly filled d shell, where ωB97X-D3(BJ) finds that lower. Those states were tested for stability only in that functional, from which the others start. The d⁰ molecules of Cr, Ru and Os were tested too, unless a doubt says otherwise, but are taken as open shells only where all four functionals prefer that by 8 kJ/mol or more, since exact exchange favours it. Other singlet molecules are restricted and untested. r²SCAN has no exact exchange, and usually puts barriers too low. Spin–orbit coupling is left out, but for the levels of free O, OH and halogen atoms, which are from separate first-order PBE0 runs in our DFT code.", "thermal_terms": "Ideal gases at 1 bar, of rigid rotors with unscaled harmonic vibrations, each in one conformer. The entropy of modes under about 100 cm⁻¹ is damped by Grimme's formula. All the methods share these terms.", "rates": "Transition-state theory from the free reactants over each saddle, with Eckart's tunnelling. That is in series with their meeting, as hard spheres 5 Å across, and with the products' parting, by detailed balance with such a meeting (or for a single product, with its falling apart at kT/h). They're forward rates, in the limit of high pressure, with any complex in a steady state. An error of 10 kJ/mol changes one eightfold at 300 °C. The shared entropies' error can be tenfold too, and isn't in the spread."}, "known_errors": ["Against measurements on small molecules, ωB97M-V missed three of our five marks. Its reaction enthalpies are off by 7 kJ/mol on average (8%) in 27 cases with no transition metal, which passed, and by 20 (24%) in 14 with one, which missed. Its 16 rates of abstraction are off threefold on average, which passed. Its 12 other rates are off twentyfold, and their changes between like cases by 106%, which missed. The worst are its only two of transition metals: Ti(NMe2)4 with NH3 is ten million times too slow, for no known reason, and Fe(CO)4 with H2, which changes spin, 20,000 times too fast. Its 20 activation energies are off by 7 kJ/mol (42%), which missed. In that order CCSD(T), which lacks that Ti case, is off by 6%, 16%, elevenfold, eightfold and 21%. Four more cases have no calculated rate. Nearly all the rates are of silanes and germanes, and none is of Mo, W, Ru, Rh or Ir, nor of an exchange between centres, a silylation, an addition to an oxo or a transfer of O.", "In 47 random cases with a rate, most of them small, a separate search from other random starts gave one over ten times higher in 1 (2%), by 300,000 times, and over ten times lower in 2.", "DFT refines only the potential's lowest saddle for a stage, unless that fails. "], "molecules": {"Ir(EtCp)(CO)": {"spin": "triplet", "other_spins_over_it_kJ_mol": {"singlet, as one determinant that mixes spins (⟨S²⟩ is 0.46 in ωB97M-V), so the pure spin's gap can be twice this": {"ωB97M-V": 6.8, "PW6B95-D3(BJ)": 3.1, "PBE0-D3(BJ)": 6.2, "r²SCAN-D4": 9.1}}, "charges_e": ["Ir +0.02"], "dipole_D": 3.22, "symmetry_number": 1}, "NH3": {"spin": "singlet", "reacting_bonds": ["N–H 1.01 Å, order 1.00"], "charges_e": ["N -0.33"], "dipole_D": 1.7, "symmetry_number": 3}, "IrH(EtCp)(NH2)(CO)": {"spin": "singlet", "reacting_bonds": ["Ir–N 2.06 Å, order 0.81", "Ir–H 1.58 Å, order 0.87"], "charges_e": ["Ir +0.17"], "dipole_D": 2.52, "symmetry_number": 1}}, "the_parted_bond_in_the_product": "N–H 2.44 Å, order 0.02", "reaction_enthalpy_at_298_K_kJ_mol": {"ωB97M-V": -141.6, "PW6B95-D3(BJ)": -133.9, "PBE0-D3(BJ)": -139.9, "r²SCAN-D4": -142.9, "range": "9.0 kJ/mol, 6% of their mean size", "signs": "agree"}, "of_which_zero_point_kJ_mol": 6.2, "reaction_entropy_at_298_K_J_mol_K": -173.9, "ωB97M-V_reaction_free_energy_at_1_bar_kJ_mol": {"100 °C": -76.7, "200 °C": -59.4, "300 °C": -42.3, "400 °C": -25.4}, "paths": [{"whole_spin": "singlet", "tries": 312, "path": "The lowest found. A lower one may exist.", "stages": [{"saddle_between": "the reactants' complex and the product, by descents on the potential, whose saddle is like this one", "imaginary_mode_cm-1": "1295i", "enthalpy_over_the_free_reactants_at_298_K_kJ_mol": {"ωB97M-V": -42.6, "PW6B95-D3(BJ)": -39.9, "PBE0-D3(BJ)": -48.3, "r²SCAN-D4": -48.0, "range": "8.4 kJ/mol, 19% of their mean size", "signs": "agree"}, "of_which_zero_point_kJ_mol": -1.7, "entropy_at_298_K_J_mol_K": -167.0, "parting": ["N–H 1.40 Å, order 0.29"], "forming": ["Ir–N 2.13 Å, order 0.66", "Ir–H 1.63 Å, order 0.65"], "charge_on_the_first_reactants_atoms_e": 0.03, "structure_Å": "Ir 0.00 0.00 0.00; C 0.01 -1.12 3.76; H -0.75 -0.44 3.33; H 0.09 -0.90 4.83; H -0.36 -2.15 3.65; C 1.35 -0.93 3.05; H 1.72 0.10 3.22; H 2.10 -1.60 3.49; C 1.31 -1.17 1.57; C 0.52 -2.10 0.87; H -0.22 -2.77 1.30; C 0.82 -2.01 -0.55; H 0.41 -2.63 -1.33; C 1.85 -1.03 -0.71; H 2.34 -0.76 -1.64; C 2.09 -0.45 0.58; H 2.82 0.32 0.80; C -0.24 1.76 0.49; O -0.37 2.86 0.81; N -2.02 -0.13 -0.65; H -2.25 -1.11 -0.74; H -0.90 0.40 -1.30; H -2.63 0.32 0.02"}]}, {"whole_spin": "triplet", "tries": 240, "path": "The lowest found, which DFT didn't confirm whole, so it has no rate. A lower one may exist.", "stages": [{"no_saddle_in_DFT": "The potential has one between the reactants' complex and the product. DFT converged one from it, but its descents didn't reach those minima.", "electronic_energy_of_the_potentials_saddle_over_the_free_reactants_kJ_mol": {"ωB97M-V": 160.4, "PW6B95-D3(BJ)": 151.5, "PBE0-D3(BJ)": 147.7, "r²SCAN-D4": 129.2, "range": "31.2 kJ/mol, 21% of their mean size", "signs": "agree"}}]}], "rates": {"whole_spin": "singlet", "°C": [100, 200, 300, 400], "log10_rate_constant_cm3_per_molecule_and_s": {"ωB97M-V": [-9.5, -10.3, -10.9, -11.3], "PW6B95-D3(BJ)": [-9.7, -10.6, -11.2, -11.5], "PBE0-D3(BJ)": [-9.3, -9.8, -10.4, -10.9], "r²SCAN-D4": [-9.3, -9.8, -10.4, -10.9], "range": [0.4, 0.8, 0.8, 0.6]}, "ωB97M-V_log10_chance_per_collision": [-0.3, -1.1, -1.7, -2.2], "ωB97M-V_limited_at_300_°C_by": "a saddle", "ωB97M-V_tunnelling_factor_at_the_highest_saddle": [1.0, 1.0, 1.0, 1.0]}, "doubts": ["A single product has to lose its energy in collisions, so at a reactor's low pressure the rate can be far lower, or the product may fall apart in another way.", "An open 5d shell has strong spin–orbit coupling, which is left out, and can move these energies by tens of kJ/mol.", "Some of these results are doubtful; see the notes after them."], "notes_on_the_results": {"doubts": ["The rate is the singlet path's, which the reactants in their lowest spins can reach only by a change of spin. That crossing wasn't calculated, and can make it far slower.", "Its highest saddle lies below the free reactants in electronic energy, where transition-state theory overstates the rate. No barrier was sought on the way into the complex before it."]}, "run_times": ["search over shapes, conformers and spins, with the learned potential OrbMol-v2, 3 runs (4 to 23 atoms): 12 to 246 s each on 4 vCPUs (AMD EPYC).", "ωB97X-D3(BJ) relaxations and vibrations, and single points in four functionals, in PySCF (19 atoms): 2,675 s on 16 vCPUs (AMD EPYC).", "ωB97X-D3(BJ) relaxations and vibrations, and single points in four functionals, in PySCF (4 atoms): 16 s on 4 vCPUs (AMD EPYC).", "ωB97X-D3(BJ) relaxations and vibrations, and single points in four functionals, in PySCF (23 atoms): 3,380 s on 8 vCPUs (AMD EPYC).", "search for a reaction's path, with the learned potential OrbMol-v2, 6 runs (23 atoms): 540 to 1,151 s each on 16 vCPUs (AMD EPYC, Intel Xeon).", "ωB97X-D3(BJ) saddle search and vibrations, and single points in four functionals, in PySCF, 2 runs (23 atoms): 2,532 to 34,909 s each on 8 vCPUs (AMD EPYC, Intel Xeon)."]}